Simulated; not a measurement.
{"material": "R-3m Ba₃V₂O₈(01-12) on R-3m Ba₂NF(10-14)", "family": "junctions of semiconductors and insulators", "design": {"substrate": "Ba2NF", "film": "Ba3V2O8", "fit": 1}, "method": "One abrupt interface between two stoichiometric slabs in vacuum, at 0 K, with the film strained to the substrate. Indices are on the axes of each space group's standard setting. Each crystal was relaxed beforehand in r²SCAN+rVV10 in VASP. The learned potential PET-MAD ranked its faces and endings, and with D3 chose the arrangement, and but for magnetic metals and some other magnets set the film's thinning and inner displacements and each slab's far face, which DFT holds as they are. r²SCAN+rVV10 in our DFT code (PAW, 480 eV, dipole correction) relaxed up to 6 Å on each side of the interface, and the same atoms of each slab alone, for up to three pairs of endings. The values are those of the pair with the highest work of separation less the cost of its two cuts, which is the potential's less what the bare slabs gain in DFT. Band edges are those of the unstrained bulk crystals in HSE06, plus any spin–orbit shift from r²SCAN in VASP, lined up by the atoms' potentials in each slab's middle, and followed to the interface along any field there.", "check_against_measurements": {"summary": "The valence offsets were compared with published measurements on 103 pairs, whatever face was measured, and the conduction offsets on 40, many of them derived from measured gaps. They were 0.91 and 0.93 eV off (root mean square). Half of the valence offsets were within 0.38 eV, but 19 missed by over 1 eV, and the worst by 3.9 eV. Sorted afterwards, those with a face that is said to be made neutral by a partly filled plane, or with a warning of a field, did no better than predicting no change, and those with a gap of over 6 eV were about 1.2 eV off. The work and the dipole are unchecked. About a fifth of the library was added after this comparison: most of its magnets, ordered alloys and semimetals, every crystal of over 24 atoms, and those with Pr, Nd or a noble gas.", "properties": {"valence offset": {"bar": "missed, with a mean error in a change of 0.92 eV, against a bar of 0.35 and 1.76 for predicting no change", "least_change_taken_as_resolved": "0.95 eV"}, "conduction offset": {"bar": "missed, with a mean error in a change of 0.70 eV, against a bar of 0.35 and 1.42 for predicting no change", "least_change_taken_as_resolved": "0.95 eV"}}}, "known_limit": "Our DFT code often warns that a k-mesh, which is shifted off Γ, lacks the crystal's symmetry. For 107 bulk crystals with that warning, the HSE06 gaps were within 0.1 eV of VASP's. Its effect on the slabs is untested.", "warnings": ["Nothing tests how far the two crystals would react in time, or whether this interface could be grown. Other faces, endings or oxygen contents can give very different values."], "caution": "Some of these results are doubtful; see the notes after them.", "substrate": {"formula": "Ba2NF", "space_group": "R-3m", "lattice_lengths_A": [3.977, 3.977, 19.709], "face": "(10-14)", "cells_in_the_ending": 1, "outer_planes_before_relaxing": "Ba₂NF, Ba₂NF at 2.9 Å", "on_the_relaxed_bare_face": "each element's outermost atom lies at a depth of 0.0 Å for Ba, 0.2 Å for F and 0.4 Å for N", "hse06_gap_eV": 1.84, "r2scan_rvv10_gap_without_spin_orbit_coupling_eV": 1.1, "spin_orbit_coupling_included": true, "bare_ionisation_energy_eV": 2.82, "bare_electron_affinity_eV": 0.98}, "film": {"formula": "Ba3V2O8", "space_group": "R-3m", "lattice_lengths_A": [5.751, 5.751, 21.286], "face": "(01-12)", "cells_in_the_ending": 1, "outer_planes_before_relaxing": "BaO, O at 0.5 Å, V at 1.2 Å, BaO₄ at 2.1 Å", "on_the_relaxed_bare_face": "each element's outermost atom lies at a depth of 0.0 Å for O, 0.6 Å for Ba and 1.3 Å for V", "note": "The lattice lengths are the unstrained crystal's, and the bare levels the strained film's.", "hse06_gap_eV": 5.34, "r2scan_rvv10_gap_without_spin_orbit_coupling_eV": 4.16, "spin_orbit_coupling_included": true, "bare_ionisation_energy_eV": 6.97, "bare_electron_affinity_eV": 1.63}, "fit": "2 cells of Ba₃V₂O₈(01-12) on 3 of Ba₂NF(10-14), with [01-1-1] along [20-2-1], in 95.6 Å² and 200 atoms; the film is strained by +3.7% and +2.3% in the plane and −1.9% along its normal", "values": {"valence_offset_eV": -4.36, "conduction_offset_eV": -0.85, "work_of_separation_J_per_m2": 0.68, "shortest_distance_across_A": 2.44, "interface_dipole_eV": -0.21, "alignment": "staggered (type II), with the lower conduction edge in Ba₃V₂O₈ and the higher valence edge in Ba₂NF"}, "standard_errors": {}, "definitions": {"valence_offset_eV": "The film's valence edge less the substrate's.", "conduction_offset_eV": "The film's conduction edge less the substrate's.", "work_of_separation_J_per_m2": "The energy to part the interface into two relaxed slabs, with the film still strained.", "shortest_distance_across_A": "The shortest distance between an atom of the substrate and one of the film.", "interface_dipole_eV": "How far joining raises the film's levels against the substrate's, from where a common vacuum level puts them."}, "search": ["the learned potential PET-MAD, with D3's dispersion, relaxed 32 placings, and has a work of separation of 0.85 J/m² for this one", "Ba₂NF ends, before relaxing and in one cell of its face, in Ba₂NF, Ba₂NF at 2.9 Å", "Ba₃V₂O₈ ends, before relaxing and in one cell of its face, in BaO, O at 0.5 Å, V at 1.2 Å, BaO₄ at 2.1 Å"], "other_endings": [], "bonding": "shortest distance across 2.44 Å (Ba–N, the film's atom first); contacts within 1.17 times their covalent radii and 0.7 Å of both atoms' shortest: Ba–N 2.1 per nm² at 2.44–2.53 Å, O–Ba 9.4 per nm² at 2.69–3.25 Å", "structure": {"cell_A": [[0.0, 8.015, 0.0], [-11.93, 0.0, 0.0], [0.0, 0.0, 53.76]], "symbols": "Ba N F Ba Ba N F Ba Ba N F Ba Ba N F Ba Ba N F Ba Ba N F Ba Ba N F Ba Ba N F Ba Ba N F Ba Ba N F Ba Ba N F Ba Ba N F Ba Ba N F Ba Ba N F Ba Ba N F Ba Ba N F Ba Ba N F Ba Ba N F Ba Ba N F Ba Ba N F Ba Ba N F Ba Ba N F Ba Ba N F Ba Ba N F Ba O Ba O V O O Ba O O V O Ba O O Ba O V O O Ba O O V O Ba O O Ba O V O O Ba O O V O Ba O O Ba O V O O Ba O O V O Ba O O Ba O V O O Ba O O V O Ba O O Ba O V O O Ba O O V O Ba O O Ba O V O O Ba O O V O Ba O O Ba O V O O Ba O O V O Ba O", "substrate_atoms": 96, "positions_from_the_learned_potential_A": [[-7.95, 0.51, 6.99], [-5.96, 2.2, 7.34], [-5.95, 6.34, 7.18], [-3.98, 4.15, 7.22], [-5.97, 2.36, 9.88], [-3.98, 4.27, 9.9], [-3.97, 0.23, 9.79], [-5.97, 6.12, 10.01], [-7.95, 4.28, 12.71], [-5.97, 6.17, 12.79], [-5.97, 2.16, 12.79], [-3.98, 0.04, 12.87], [-5.97, 6.25, 15.53], [-3.98, 0.12, 15.61], [-3.98, 4.13, 15.61], [-5.97, 2.01, 15.69], [-7.95, 0.21, 18.35], [-5.97, 2.1, 18.43], [-5.97, 6.1, 18.43], [-3.98, 3.98, 18.51], [-5.97, 2.18, 21.17], [-3.98, 4.07, 21.26], [-3.98, 0.06, 21.26], [-5.97, 5.96, 21.34], [-7.93, 4.1, 23.94], [-5.98, 5.94, 24.09], [-5.81, 1.88, 23.88], [-3.94, 7.84, 24.66], [-6.21, 5.93, 26.86], [-7.73, 0.16, 26.61], [-7.66, 3.62, 26.56], [-6.15, 1.71, 27.73], [-3.97, 0.51, 6.99], [-1.98, 2.2, 7.34], [-1.98, 6.34, 7.18], [-0.01, 4.15, 7.22], [-1.99, 2.36, 9.88], [-0.0, 4.27, 9.9], [-11.93, 0.23, 9.79], [-1.99, 6.12, 10.01], [-3.98, 4.28, 12.71], [-1.99, 6.17, 12.79], [-1.99, 2.16, 12.79], [-0.0, 0.04, 12.87], [-1.99, 6.25, 15.53], [-0.0, 0.12, 15.61], [-0.0, 4.13, 15.61], [-1.99, 2.01, 15.69], [-3.98, 0.21, 18.35], [-1.99, 2.1, 18.43], [-1.99, 6.1, 18.43], [-0.0, 3.98, 18.51], [-1.99, 2.18, 21.17], [-0.0, 4.07, 21.26], [-0.0, 0.06, 21.26], [-1.99, 5.96, 21.34], [-4.04, 4.06, 24.03], [-1.99, 5.94, 24.3], [-1.98, 1.82, 23.99], [-0.08, 7.82, 24.48], [-2.06, 5.31, 26.99], [-3.96, 7.51, 27.49], [-4.26, 3.77, 26.78], [-1.74, 0.86, 28.42], [-11.93, 0.51, 6.99], [-9.94, 2.2, 7.34], [-9.93, 6.34, 7.18], [-7.96, 4.15, 7.22], [-9.95, 2.36, 9.88], [-7.95, 4.27, 9.9], [-7.95, 0.23, 9.79], [-9.94, 6.12, 10.01], [-11.93, 4.28, 12.71], [-9.94, 6.17, 12.79], [-9.94, 2.16, 12.79], [-7.95, 0.04, 12.87], [-9.94, 6.25, 15.53], [-7.95, 0.12, 15.61], [-7.95, 4.13, 15.61], [-9.94, 2.01, 15.69], [-11.93, 0.21, 18.35], [-9.94, 2.1, 18.43], [-9.94, 6.1, 18.43], [-7.95, 3.98, 18.51], [-9.94, 2.18, 21.17], [-7.95, 4.07, 21.26], [-7.95, 0.06, 21.26], [-9.94, 5.96, 21.34], [-0.02, 4.05, 23.99], [-9.99, 5.94, 23.98], [-9.99, 1.94, 24.24], [-7.82, 8.01, 24.14], [-9.76, 5.92, 26.58], [-11.48, 7.78, 27.36], [-11.6, 3.92, 26.74], [-9.75, 1.78, 27.13], [-10.45, 1.08, 46.77], [-1.49, 0.4, 46.14], [-10.45, 3.76, 46.01], [-10.44, 2.19, 45.5], [-11.93, 6.7, 44.69], [-2.98, 6.7, 44.7], [-1.49, 4.38, 44.46], [-3.0, 1.95, 44.54], [-11.91, 1.95, 44.53], [-10.44, 6.51, 43.83], [-4.47, 5.0, 43.03], [-1.49, 0.26, 42.71], [-10.44, 7.72, 42.61], [-1.49, 3.06, 42.19], [-10.44, 2.5, 42.08], [-1.49, 5.8, 41.8], [-1.49, 4.3, 41.0], [-2.88, 0.8, 40.33], [-0.11, 0.79, 40.34], [-10.44, 6.47, 40.16], [-0.1, 4.14, 40.0], [-2.87, 4.14, 39.99], [-1.49, 0.63, 39.33], [-1.49, 7.12, 38.55], [-4.47, 2.43, 38.33], [-1.48, 1.88, 38.15], [-10.44, 5.21, 37.76], [-1.49, 4.66, 37.57], [-10.44, 7.98, 37.36], [-10.44, 6.46, 36.58], [-11.82, 2.96, 35.91], [-3.09, 2.95, 35.92], [-1.49, 0.62, 35.74], [-3.09, 6.3, 35.57], [-11.82, 6.3, 35.57], [-10.44, 2.79, 34.9], [-4.46, 1.3, 34.08], [-1.42, 4.57, 33.95], [-10.43, 4.05, 33.74], [-1.38, 7.38, 33.22], [-10.38, 6.8, 33.23], [-1.58, 2.12, 32.92], [-1.51, 0.64, 32.08], [-2.93, 5.02, 31.62], [-0.12, 4.8, 31.34], [-10.3, 2.62, 31.52], [-0.16, 0.62, 31.01], [-2.99, 0.45, 31.19], [-1.63, 4.82, 30.5], [-1.97, 3.44, 29.56], [-4.48, 6.66, 29.78], [-1.61, 6.18, 29.47], [-4.48, 1.08, 46.77], [-7.46, 0.4, 46.14], [-4.49, 3.76, 46.01], [-4.48, 2.19, 45.5], [-5.96, 6.7, 44.69], [-8.95, 6.7, 44.7], [-7.45, 4.38, 44.46], [-8.96, 1.95, 44.54], [-5.94, 1.95, 44.53], [-4.47, 6.51, 43.83], [-10.43, 5.0, 43.03], [-7.45, 0.26, 42.71], [-4.47, 7.72, 42.61], [-7.46, 3.06, 42.19], [-4.47, 2.5, 42.08], [-7.45, 5.8, 41.8], [-7.45, 4.3, 41.0], [-8.84, 0.8, 40.33], [-6.08, 0.79, 40.34], [-4.47, 6.47, 40.16], [-6.07, 4.14, 40.0], [-8.84, 4.14, 39.99], [-7.45, 0.63, 39.33], [-7.45, 7.12, 38.55], [-10.44, 2.43, 38.33], [-7.45, 1.88, 38.15], [-4.47, 5.21, 37.76], [-7.45, 4.66, 37.57], [-4.47, 7.98, 37.36], [-4.47, 6.46, 36.58], [-5.86, 2.96, 35.91], [-9.06, 2.95, 35.92], [-7.45, 0.62, 35.74], [-9.05, 6.3, 35.57], [-5.86, 6.3, 35.57], [-4.47, 2.79, 34.9], [-10.43, 1.29, 34.08], [-7.47, 4.52, 33.91], [-4.59, 4.04, 33.71], [-7.18, 7.3, 33.15], [-4.39, 6.85, 33.31], [-7.45, 2.03, 32.76], [-7.43, 0.51, 31.96], [-8.61, 4.8, 31.48], [-6.12, 4.33, 30.06], [-4.44, 2.68, 31.47], [-6.1, 0.51, 30.85], [-9.0, 0.24, 31.3], [-7.85, 4.44, 29.97], [-8.56, 2.96, 29.44], [-10.72, 6.8, 29.68], [-8.29, 5.68, 28.89]], "relaxed_positions_A": [[-7.95, 0.51, 6.99], [-5.96, 2.2, 7.34], [-5.95, 6.34, 7.18], [-3.98, 4.15, 7.22], [-5.97, 2.36, 9.88], [-3.98, 4.27, 9.9], [-3.97, 0.23, 9.79], [-5.97, 6.12, 10.01], [-7.95, 4.28, 12.71], [-5.97, 6.17, 12.79], [-5.97, 2.16, 12.79], [-3.98, 0.04, 12.87], [-5.97, 6.25, 15.53], [-3.98, 0.12, 15.61], [-3.98, 4.13, 15.61], [-5.97, 2.01, 15.69], [-7.95, 0.21, 18.35], [-5.97, 2.1, 18.43], [-5.97, 6.1, 18.43], [-3.98, 3.98, 18.51], [-5.97, 2.18, 21.17], [-3.98, 4.07, 21.26], [-3.98, 0.06, 21.26], [-5.97, 5.96, 21.34], [-7.93, 4.1, 23.92], [-5.96, 5.99, 24.12], [-5.8, 1.93, 23.94], [-3.94, 7.87, 24.6], [-6.21, 5.97, 26.78], [-7.77, 0.2, 26.59], [-7.71, 3.69, 26.56], [-6.15, 1.76, 27.64], [-3.97, 0.51, 6.99], [-1.98, 2.2, 7.34], [-1.98, 6.34, 7.18], [-0.01, 4.15, 7.22], [-1.99, 2.36, 9.88], [-0.0, 4.27, 9.9], [-11.93, 0.23, 9.79], [-1.99, 6.12, 10.01], [-3.98, 4.28, 12.71], [-1.99, 6.17, 12.79], [-1.99, 2.16, 12.79], [0.0, 0.04, 12.87], [-1.99, 6.25, 15.53], [0.0, 0.12, 15.61], [0.0, 4.13, 15.61], [-1.99, 2.01, 15.69], [-3.98, 0.21, 18.35], [-1.99, 2.1, 18.43], [-1.99, 6.1, 18.43], [0.0, 3.98, 18.51], [-1.99, 2.18, 21.17], [0.0, 4.07, 21.26], [0.0, 0.06, 21.26], [-1.99, 5.96, 21.34], [-4.03, 4.06, 24.01], [-1.96, 5.98, 24.32], [-1.99, 1.86, 23.97], [-0.07, 7.85, 24.42], [-2.05, 5.37, 26.93], [-3.97, 7.57, 27.48], [-4.28, 3.87, 26.78], [-1.75, 0.88, 28.39], [-11.93, 0.51, 6.99], [-9.94, 2.2, 7.34], [-9.93, 6.34, 7.18], [-7.96, 4.15, 7.22], [-9.95, 2.36, 9.88], [-7.95, 4.27, 9.9], [-7.95, 0.23, 9.79], [-9.94, 6.12, 10.01], [-11.93, 4.28, 12.71], [-9.94, 6.17, 12.79], [-9.94, 2.16, 12.79], [-7.95, 0.04, 12.87], [-9.94, 6.25, 15.53], [-7.95, 0.12, 15.61], [-7.95, 4.13, 15.61], [-9.94, 2.01, 15.69], [-11.93, 0.21, 18.35], [-9.94, 2.1, 18.43], [-9.94, 6.1, 18.43], [-7.95, 3.98, 18.51], [-9.94, 2.18, 21.17], [-7.95, 4.07, 21.26], [-7.95, 0.06, 21.26], [-9.94, 5.96, 21.34], [-0.02, 4.05, 23.97], [-9.97, 6.02, 24.02], [-9.99, 2.0, 24.26], [-7.84, 8.05, 24.07], [-9.72, 5.98, 26.55], [-11.49, 7.85, 27.39], [-11.61, 4.01, 26.74], [-9.75, 1.86, 27.07], [-10.46, 1.05, 46.73], [-1.5, 0.37, 46.1], [-10.46, 3.73, 45.98], [-10.45, 2.16, 45.46], [-11.94, 6.67, 44.66], [-3.0, 6.67, 44.66], [-1.5, 4.35, 44.42], [-3.01, 1.92, 44.51], [-11.92, 1.92, 44.49], [-10.45, 6.48, 43.8], [-4.48, 4.97, 43.0], [-1.5, 0.23, 42.67], [-10.45, 7.69, 42.57], [-1.5, 3.03, 42.15], [-10.45, 2.47, 42.04], [-1.5, 5.77, 41.76], [-1.5, 4.27, 40.97], [-2.89, 0.77, 40.29], [-0.12, 0.76, 40.31], [-10.45, 6.44, 40.13], [-0.12, 4.1, 39.96], [-2.88, 4.11, 39.96], [-1.5, 0.6, 39.29], [-1.5, 7.09, 38.52], [-4.48, 2.4, 38.3], [-1.49, 1.85, 38.11], [-10.45, 5.18, 37.72], [-1.5, 4.63, 37.54], [-10.45, 7.95, 37.32], [-10.45, 6.43, 36.54], [-11.83, 2.93, 35.87], [-3.1, 2.92, 35.88], [-1.5, 0.59, 35.7], [-3.1, 6.26, 35.54], [-11.83, 6.27, 35.54], [-10.45, 2.76, 34.87], [-4.47, 1.25, 34.1], [-1.44, 4.55, 33.88], [-10.44, 4.02, 33.71], [-1.42, 7.34, 33.24], [-10.39, 6.76, 33.09], [-1.6, 2.07, 32.94], [-1.51, 0.6, 32.09], [-2.93, 5.07, 31.63], [-0.13, 4.83, 31.38], [-10.3, 2.62, 31.45], [-0.12, 0.56, 31.08], [-2.96, 0.42, 31.17], [-1.63, 4.85, 30.51], [-1.99, 3.43, 29.64], [-4.5, 6.67, 29.69], [-1.61, 6.18, 29.45], [-4.49, 1.05, 46.73], [-7.47, 0.37, 46.1], [-4.5, 3.73, 45.98], [-4.49, 2.16, 45.46], [-5.97, 6.67, 44.66], [-8.96, 6.67, 44.66], [-7.46, 4.35, 44.42], [-8.98, 1.92, 44.51], [-5.95, 1.92, 44.49], [-4.48, 6.48, 43.8], [-10.45, 4.97, 43.0], [-7.47, 0.23, 42.67], [-4.48, 7.69, 42.57], [-7.47, 3.03, 42.15], [-4.48, 2.47, 42.04], [-7.46, 5.77, 41.76], [-7.47, 4.27, 40.97], [-8.85, 0.77, 40.29], [-6.09, 0.76, 40.31], [-4.48, 6.44, 40.13], [-6.08, 4.1, 39.96], [-8.85, 4.11, 39.96], [-7.47, 0.6, 39.29], [-7.47, 7.09, 38.52], [-10.45, 2.4, 38.3], [-7.46, 1.85, 38.11], [-4.48, 5.18, 37.72], [-7.47, 4.63, 37.54], [-4.48, 7.95, 37.32], [-4.48, 6.43, 36.54], [-5.87, 2.93, 35.87], [-9.07, 2.92, 35.88], [-7.46, 0.59, 35.7], [-9.06, 6.26, 35.54], [-5.87, 6.27, 35.54], [-4.48, 2.76, 34.87], [-10.45, 1.26, 34.07], [-7.47, 4.49, 33.83], [-4.59, 4.0, 33.67], [-7.25, 7.27, 33.19], [-4.43, 6.84, 33.19], [-7.51, 2.0, 32.85], [-7.44, 0.51, 32.01], [-8.65, 4.83, 31.5], [-6.11, 4.33, 30.18], [-4.37, 2.68, 31.38], [-6.05, 0.49, 30.98], [-8.97, 0.24, 31.28], [-7.84, 4.46, 30.01], [-8.54, 2.98, 29.47], [-10.72, 6.83, 29.58], [-8.22, 5.68, 28.91]], "largest_force_eV_per_A": 0.067}, "notes_on_the_results": {"warnings": ["The joined cell has rearranged, moving an atom of Ba in Ba₂NF by 1.8 Å and an atom of O in Ba₃V₂O₈ by 1.5 Å, and another search could end elsewhere.", "The crystals have begun to react or mix, and the values include that. These atoms have lost at least half of their shortest bonds to their own crystal, and are bonded to the other: 1 Ba of Ba₂NF (from F to O)."]}, "run_times": ["structure search with the learned potential PET-MAD and D3 (200 atoms): 616 s on 16 vCPUs (AMD EPYC).", "r²SCAN+rVV10 potentials and edges of a bulk crystal in our DFT code, 2 runs (4 to 13 atoms): 5 to 6 s each on 16 vCPUs (AMD EPYC).", "HSE06 band edges of a bulk crystal in our DFT code, 2 runs (4 to 13 atoms): 5 to 21 s each on 16 vCPUs (AMD EPYC).", "r²SCAN+rVV10 relaxation of a slab in our DFT code, 3 runs (96 to 200 atoms): 160 to 705 s each on 16 vCPUs (Intel Xeon).", "r²SCAN+rVV10 single point of a slab in our DFT code, 3 runs (96 to 200 atoms): 94 to 469 s each on 16 vCPUs (Intel Xeon)."]}